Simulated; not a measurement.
{"series": "Mn in conducting borides, oxides and phosphides, on a non-metal's site", "what_changes": "the host", "about": "These values are gathered from the members' own records, and the series may have further members that aren't given here. A pair of members is compared in the methods that have both. The methods disagree on it if two put it in opposite orders, each by more than any stated margin, and it's otherwise too close to tell if one is within that margin. Signs are counted likewise. A percentage is null where the mean size is within the margin. Agreement between methods doesn't show that they're right.", "quantities": [{"quantity": "the solution energy from the guest's element, with the replaced atom going to its own pure element, in eV", "methods_and_checks": [{"for": ["TiB₂ (B site)", "ZrB₂ (B site)", "NbB₂ (B site)", "MoP (P site)", "HfB₂ (B site)", "TaB₂ (B site)", "IrO₂ (O site)"], "about": "Calculated in the DFT code at 0 K, at r²SCAN's structures, which began from a learned potential's search. The other methods are single points. These solution energies haven't been checked against measurements."}, {"for": ["RuO₂ (O site)"], "about": "The other methods are single points. These solution energies haven't been checked against measurements."}], "members": [{"member": "TiB₂ (B site)", "note": "Its own record lists a doubt.", "r²SCAN": 6.12, "PBEsol": 6.05, "RPBE": 5.77, "optB86b-vdW": 5.87}, {"member": "ZrB₂ (B site)", "note": "Its own record lists a doubt.", "r²SCAN": 4.79, "PBEsol": 4.94, "RPBE": 4.66, "optB86b-vdW": 4.79}, {"member": "NbB₂ (B site)", "note": "Its own record lists a doubt.", "r²SCAN": 2.14, "PBEsol": 1.86, "RPBE": 1.85, "optB86b-vdW": 1.76}, {"member": "MoP (P site)", "r²SCAN": 3.05, "PBEsol": 3.5, "RPBE": 2.94, "optB86b-vdW": 3.23}, {"member": "RuO₂ (O site)"}, {"member": "HfB₂ (B site)", "note": "Its own record lists a doubt.", "r²SCAN": 5.13, "PBEsol": 5.14, "RPBE": 4.82, "optB86b-vdW": 4.98}, {"member": "TaB₂ (B site)", "note": "Its own record lists a doubt.", "r²SCAN": 1.52, "PBEsol": 1.28, "RPBE": 1.18, "optB86b-vdW": 1.16}, {"member": "IrO₂ (O site)", "r²SCAN": 3.73, "PBEsol": 4.47, "RPBE": 3.53, "optB86b-vdW": 4.29}]}]}